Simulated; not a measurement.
{"formula": "Fr2KInBr6", "space_group": "Fm-3m", "property": "Bader charges", "method": {"name": "r²SCAN+rVV10, with Bader's analysis of the density", "program": "our DFT code", "known_error": "In our tests on over 100 crystals, our DFT code's and VASP's mean charges of an element differed by 0.01 e in the median, and by about 0.3 e at most, in perchlorates, where our DFT code's match a calculation with all the electrons."}, "notes": ["A Bader charge is not an oxidation state: in a salt it's usually smaller, and in an alloy it also counts how the atoms share the space.", "Our own script averages the atoms' charges, and gives any maximum of the density on a bond between two like atoms of a non-metal or metalloid to those atoms.", "The values leave out spin–orbit coupling.", "The remaining notes are on the crystal's structure and ground state.", "Nearly all the compounds of Fr from which the hull is built are copies of like elements' compounds, so a missing competing phase is likelier than usual.", "The gap of a halide in r²SCAN+rVV10 is typically 25 to 35% too narrow, by our tests."], "structure": {"cell": {"a": 11.467}, "sites": [["Fr", "8c", 0.25, 0.25, 0.25], ["K", "4a", 0, 0, 0], ["In", "4b", 0.5, 0.5, 0.5], ["Br", "24e", 0.2672, 0, 0]], "relaxed_in": "r²SCAN+rVV10", "starting_structure": "a guess, made by putting other elements into another crystal's structure, with its cell estimated from like compounds, by learned potentials and a fit to DFT's volumes"}, "values": {"mean_charges_e": {"Fr": 0.88, "K": 0.82, "In": 1.56, "Br": -0.69}, "mean_basin_volumes_Å3": {"Fr": 46.9, "K": 19.4, "In": 14.7, "Br": 41.3}}, "ground_state": {"method": "r²SCAN+rVV10", "program": "our DFT code", "energy_above_hull_meV_per_atom": 8, "magnetic_order": "none"}, "run_times": {"this_property": ["Our DFT code, r²SCAN+rVV10 single point with Bader charges (10 atoms, 5×5×5 k-mesh): 47 s on 4 vCPUs (Intel Xeon)."]}}